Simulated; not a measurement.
{"series": "Local modes of Mg_Si(-1) across hosts", "what_changes": "the host", "about": "These values are gathered from the members' own records, and the series may have further members that aren't given here. A pair of members is compared in the methods that have both. The methods disagree on it if two put it in opposite orders, each by more than any stated margin, and it's otherwise too close to tell if one is within that margin. Signs are counted likewise. A percentage is null where the mean size is within the margin. Agreement between methods doesn't show that they're right.", "quantities": [{"quantity": "the harmonic wavenumber of the highest local vibrational mode of the defect's light atoms and their neighbours, in cm⁻¹", "methods_and_checks": ["Plane-wave PAW DFT in VASP, by finite displacements, in cells of 64 to 224 sites. Each method relaxes the defect itself, on one fixed lattice. A mode counts as local only outside the host's phonon bands, so a defect with none may still vibrate faster than one whose mode lies in a gap between them. Another method's value is for the mode that is highest in r²SCAN, though it may not be that method's own highest. It's r²SCAN's value times their ratio, which may be from a smaller cell or fewer k-points. A small v is a vacancy. For modes of heavier atoms, r²SCAN passed a check against 45 measured lines in semiconductors, with none in an oxide. It found no mode for one. Its harmonic values of the rest were 2.0% off on average and 9% at worst, and its changes between defects in one host were 8% off, with the right sign in 269 of the 270 that were over 3%. HSE06 was about 2% off, and PBEsol and RPBE 3 to 4% too low."], "members": [{"member": "4H-SiC", "note": "In r²SCAN it lies in the gap between the host's phonon bands, from 627 to 740 cm⁻¹. It's mostly a motion of the atoms about the light ones.", "r²SCAN": 706.0, "HSE06": 707.0, "PBEsol": 692.0, "RPBE": 698.0}, {"member": "silicon", "note": "In r²SCAN no such mode was found. A small gap between its levels may soften it."}, {"member": "β-Si₃N₄", "note": "In r²SCAN it lies 8% above the host's phonon bands. It's mostly a motion of the atoms about the light ones.", "r²SCAN": 1215.0, "HSE06": 1222.0, "PBEsol": 1191.0, "RPBE": 1202.0}], "agreement": {"margin": 10.0, "all methods": {"on_each_member's_sign": {"agree": 2, "disagree": 0}, "on_each_pair's_order": {"agree": 1, "disagree": 0}}, "HSE06 against r²SCAN": {"on_each_member's_sign": {"agree": 2, "disagree": 0}, "on_each_pair's_order": {"agree": 1, "disagree": 0}, "mean_difference": 4.0, "mean_absolute_difference_as_percent_of_the_mean_size": 0.4, "mean_absolute_difference_in_changes_between_members_as_percent_of_their_mean_size": 1.2}, "PBEsol against r²SCAN": {"on_each_member's_sign": {"agree": 2, "disagree": 0}, "on_each_pair's_order": {"agree": 1, "disagree": 0}, "mean_difference": -19.0, "mean_absolute_difference_as_percent_of_the_mean_size": 2.0, "mean_absolute_difference_in_changes_between_members_as_percent_of_their_mean_size": 2.0}, "RPBE against r²SCAN": {"on_each_member's_sign": {"agree": 2, "disagree": 0}, "on_each_pair's_order": {"agree": 1, "disagree": 0}, "mean_difference": -10.5, "mean_absolute_difference_as_percent_of_the_mean_size": 1.1, "mean_absolute_difference_in_changes_between_members_as_percent_of_their_mean_size": 1.0}}}]}